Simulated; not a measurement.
{"series": "Reactions of Ir(C2H4)Cp in the gas: oxidative addition", "what_changes": "the other molecule", "about": "These values are gathered from the members' own records, and the series may have further members that aren't given here. A pair of members is compared in the methods that have both. The methods disagree on it if two put it in opposite orders, each by more than any stated margin, and it's otherwise too close to tell if one is within that margin. Signs are counted likewise. A percentage is null where the mean size is within the margin. Agreement between methods doesn't show that they're right.", "quantities": [{"quantity": "the reaction's enthalpy at 298 K, in kJ/mol", "methods_and_checks": ["Single points in def2-TZVPD in PySCF, on ωB97X-D3(BJ) structures (or in a few cases ωB97X-V's) that the learned potential OrbMol-v2 proposed, with harmonic thermal terms. Each is one reaction of free molecules in the gas, which was listed by rule, and the pair may react faster in another way. Against measurements on small molecules, ωB97M-V missed three of our five marks. Its reaction enthalpies are off by 7 kJ/mol on average (8%) in 27 cases with no transition metal, which passed, and by 20 (24%) in 14 with one, which missed. Its 16 rates of abstraction are off threefold on average, which passed. Its 12 other rates are off twentyfold, and their changes between like cases by 106%, which missed. The worst are its only two of transition metals: Ti(NMe2)4 with NH3 is ten million times too slow, for no known reason, and Fe(CO)4 with H2, which changes spin, 20,000 times too fast. Its 20 activation energies are off by 7 kJ/mol (42%), which missed. In that order CCSD(T), which lacks that Ti case, is off by 6%, 16%, elevenfold, eightfold and 21%. Four more cases have no calculated rate. Nearly all the rates are of silanes and germanes, and none is of Mo, W, Ru, Rh or Ir, nor of an exchange between centres, a silylation, an addition to an oxo or a transfer of O."], "members": [{"member": "Ir(C2H4)Cp + CH3CH2I → Ir(C2H4)(C2H5)CpI (Cp is cyclopentadienyl, C5H5)", "note": "Its own record has doubts.", "ωB97M-V": -203.3, "PW6B95-D3(BJ)": -196.0, "PBE0-D3(BJ)": -200.4, "r²SCAN-D4": -203.1}, {"member": "Ir(C2H4)Cp + CH3OH → IrH(C2H4)(CH3O)Cp (Cp is cyclopentadienyl, C5H5)", "note": "Its own record has doubts.", "ωB97M-V": -93.1, "PW6B95-D3(BJ)": -82.6, "PBE0-D3(BJ)": -88.3, "r²SCAN-D4": -108.7}, {"member": "Ir(C2H4)Cp + CH4 → IrH(C2H4)(CH3)Cp (Cp is cyclopentadienyl, C5H5)", "note": "Its own record has doubts.", "ωB97M-V": -98.1, "PW6B95-D3(BJ)": -83.0, "PBE0-D3(BJ)": -96.8, "r²SCAN-D4": -102.4}, {"member": "Ir(C2H4)Cp + Cl2 → Ir(C2H4)CpCl2 (Cp is cyclopentadienyl, C5H5)", "ωB97M-V": -362.6, "PW6B95-D3(BJ)": -353.5, "PBE0-D3(BJ)": -357.4, "r²SCAN-D4": -372.0}, {"member": "Ir(C2H4)Cp + H2 → IrH2(C2H4)Cp (Cp is cyclopentadienyl, C5H5)", "note": "Its own record has doubts.", "ωB97M-V": -184.4, "PW6B95-D3(BJ)": -168.6, "PBE0-D3(BJ)": -184.0, "r²SCAN-D4": -186.1}, {"member": "Ir(C2H4)Cp + H2O → IrH(C2H4)Cp(OH) (Cp is cyclopentadienyl, C5H5)", "note": "Its own record has doubts.", "ωB97M-V": -82.5, "PW6B95-D3(BJ)": -72.3, "PBE0-D3(BJ)": -76.9, "r²SCAN-D4": -95.6}, {"member": "Ir(C2H4)Cp + HBr → IrH(C2H4)CpBr (Cp is cyclopentadienyl, C5H5)", "note": "Its own record has doubts.", "ωB97M-V": -212.7, "PW6B95-D3(BJ)": -203.5, "PBE0-D3(BJ)": -212.3, "r²SCAN-D4": -217.0}, {"member": "Ir(C2H4)Cp + HCl → IrH(C2H4)CpCl (Cp is cyclopentadienyl, C5H5)", "note": "Its own record has doubts.", "ωB97M-V": -189.1, "PW6B95-D3(BJ)": -179.8, "PBE0-D3(BJ)": -187.5, "r²SCAN-D4": -196.0}, {"member": "Ir(C2H4)Cp + HI → IrH(C2H4)CpI (Cp is cyclopentadienyl, C5H5)", "note": "Its own record has doubts.", "ωB97M-V": -231.0, "PW6B95-D3(BJ)": -222.8, "PBE0-D3(BJ)": -232.9, "r²SCAN-D4": -233.5}, {"member": "Ir(C2H4)Cp + N2H4 → Ir(C2H4)(NH2)2Cp (Cp is cyclopentadienyl, C5H5)", "ωB97M-V": -159.8, "PW6B95-D3(BJ)": -152.1, "PBE0-D3(BJ)": -155.1, "r²SCAN-D4": -183.5}, {"member": "Ir(C2H4)Cp + NH3 → IrH(C2H4)(NH2)Cp (Cp is cyclopentadienyl, C5H5)", "note": "Its own record has doubts.", "ωB97M-V": -74.0, "PW6B95-D3(BJ)": -61.7, "PBE0-D3(BJ)": -70.7, "r²SCAN-D4": -82.2}, {"member": "Ir(C2H4)Cp + Si2H6 → Ir(C2H4)(SiH3)2Cp (Cp is cyclopentadienyl, C5H5)", "ωB97M-V": -296.2, "PW6B95-D3(BJ)": -280.1, "PBE0-D3(BJ)": -289.1, "r²SCAN-D4": -286.7}, {"member": "Ir(C2H4)Cp + SiH2Cl2 → Ir(SiH2Cl)(C2H4)CpCl (Cp is cyclopentadienyl, C5H5)", "note": "Its own record has doubts.", "ωB97M-V": -179.0, "PW6B95-D3(BJ)": -171.8, "PBE0-D3(BJ)": -180.2, "r²SCAN-D4": -176.1}, {"member": "Ir(C2H4)Cp + SiH2Cl2 → IrH(SiHCl2)(C2H4)Cp (Cp is cyclopentadienyl, C5H5)", "note": "Its own record has doubts.", "ωB97M-V": -274.0, "PW6B95-D3(BJ)": -260.4, "PBE0-D3(BJ)": -275.7, "r²SCAN-D4": -273.1}], "agreement": {"margin": 4.0, "all methods": {"on_each_member's_sign": {"agree": 14, "disagree": 0}, "on_each_pair's_order": {"agree": 86, "disagree": 2, "too_close_to_tell": 3}}, "PW6B95-D3(BJ) against ωB97M-V": {"on_each_member's_sign": {"agree": 14, "disagree": 0}, "on_each_pair's_order": {"agree": 89, "disagree": 0, "too_close_to_tell": 2}, "mean_difference": 10.8, "mean_absolute_difference_as_percent_of_the_mean_size": 5.7, "mean_absolute_difference_in_changes_between_members_as_percent_of_their_mean_size": 3.7}, "PBE0-D3(BJ) against ωB97M-V": {"on_each_member's_sign": {"agree": 14, "disagree": 0}, "on_each_pair's_order": {"agree": 89, "disagree": 0, "too_close_to_tell": 2}, "mean_difference": 2.32, "mean_absolute_difference_as_percent_of_the_mean_size": 1.6, "mean_absolute_difference_in_changes_between_members_as_percent_of_their_mean_size": 3.5}, "r²SCAN-D4 against ωB97M-V": {"on_each_member's_sign": {"agree": 14, "disagree": 0}, "on_each_pair's_order": {"agree": 88, "disagree": 2, "too_close_to_tell": 1}, "mean_difference": -5.44, "mean_absolute_difference_as_percent_of_the_mean_size": 3.9, "mean_absolute_difference_in_changes_between_members_as_percent_of_their_mean_size": 9.7}}}, {"quantity": "the enthalpy of the fastest path's highest saddle over the free reactants at 298 K, in kJ/mol", "methods_and_checks": ["Single points in def2-TZVPD in PySCF, on ωB97X-D3(BJ) structures (or in a few cases ωB97X-V's) that the learned potential OrbMol-v2 proposed, with harmonic thermal terms. Each is one reaction of free molecules in the gas, which was listed by rule, and the pair may react faster in another way. Against measurements on small molecules, ωB97M-V missed three of our five marks. Its reaction enthalpies are off by 7 kJ/mol on average (8%) in 27 cases with no transition metal, which passed, and by 20 (24%) in 14 with one, which missed. Its 16 rates of abstraction are off threefold on average, which passed. Its 12 other rates are off twentyfold, and their changes between like cases by 106%, which missed. The worst are its only two of transition metals: Ti(NMe2)4 with NH3 is ten million times too slow, for no known reason, and Fe(CO)4 with H2, which changes spin, 20,000 times too fast. Its 20 activation energies are off by 7 kJ/mol (42%), which missed. In that order CCSD(T), which lacks that Ti case, is off by 6%, 16%, elevenfold, eightfold and 21%. Four more cases have no calculated rate. Nearly all the rates are of silanes and germanes, and none is of Mo, W, Ru, Rh or Ir, nor of an exchange between centres, a silylation, an addition to an oxo or a transfer of O."], "members": [{"member": "Ir(C2H4)Cp + CH3CH2I → Ir(C2H4)(C2H5)CpI (Cp is cyclopentadienyl, C5H5)", "note": "Its own record has doubts.", "ωB97M-V": 13.4, "PW6B95-D3(BJ)": 4.3, "PBE0-D3(BJ)": 1.2, "r²SCAN-D4": -5.2}, {"member": "Ir(C2H4)Cp + CH3OH → IrH(C2H4)(CH3O)Cp (Cp is cyclopentadienyl, C5H5)", "note": "Its own record has doubts.", "ωB97M-V": -9.1, "PW6B95-D3(BJ)": -3.1, "PBE0-D3(BJ)": -12.0, "r²SCAN-D4": -32.1}, {"member": "Ir(C2H4)Cp + CH4 → IrH(C2H4)(CH3)Cp (Cp is cyclopentadienyl, C5H5)", "note": "Its own record has doubts.", "ωB97M-V": -31.7, "PW6B95-D3(BJ)": -20.1, "PBE0-D3(BJ)": -34.1, "r²SCAN-D4": -33.7}, {"member": "Ir(C2H4)Cp + H2O → IrH(C2H4)Cp(OH) (Cp is cyclopentadienyl, C5H5)", "note": "Its own record has doubts.", "ωB97M-V": 6.1, "PW6B95-D3(BJ)": 10.7, "PBE0-D3(BJ)": 2.2, "r²SCAN-D4": -16.1}, {"member": "Ir(C2H4)Cp + NH3 → IrH(C2H4)(NH2)Cp (Cp is cyclopentadienyl, C5H5)", "note": "Its own record has doubts.", "ωB97M-V": -6.6, "PW6B95-D3(BJ)": 0.8, "PBE0-D3(BJ)": -12.0, "r²SCAN-D4": -21.2}], "agreement": {"margin": 4.0, "all methods": {"on_each_member's_sign": {"agree": 1, "disagree": 2, "too_close_to_tell": 2}, "on_each_pair's_order": {"agree": 6, "disagree": 1, "too_close_to_tell": 3}}, "PW6B95-D3(BJ) against ωB97M-V": {"on_each_member's_sign": {"agree": 3, "disagree": 0, "too_close_to_tell": 2}, "on_each_pair's_order": {"agree": 7, "disagree": 1, "too_close_to_tell": 2}, "mean_difference": 4.1, "mean_absolute_difference_as_percent_of_the_mean_size": 57.8, "mean_absolute_difference_in_changes_between_members_as_percent_of_their_mean_size": 41.9}, "PBE0-D3(BJ) against ωB97M-V": {"on_each_member's_sign": {"agree": 3, "disagree": 0, "too_close_to_tell": 2}, "on_each_pair's_order": {"agree": 8, "disagree": 0, "too_close_to_tell": 2}, "mean_difference": -5.36, "mean_absolute_difference_as_percent_of_the_mean_size": 40.1, "mean_absolute_difference_in_changes_between_members_as_percent_of_their_mean_size": 21.0}, "r²SCAN-D4 against ωB97M-V": {"on_each_member's_sign": {"agree": 3, "disagree": 2}, "on_each_pair's_order": {"agree": 8, "disagree": 0, "too_close_to_tell": 2}, "mean_difference": -16.1, "mean_absolute_difference_as_percent_of_the_mean_size": 120.2, "mean_absolute_difference_in_changes_between_members_as_percent_of_their_mean_size": 47.1}}}]}